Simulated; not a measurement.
{"formula": "Sc2RuSn2", "space_group": "C2/m", "property": "plasma frequency and Fermi velocity", "method": {"name": "r²SCAN", "program": "The DFT code and BoltzTraP2 26.3.1", "known_error": "In our tests on 28 metals, its plasma frequencies missed the measured ones by 13% in the median and were mostly too high, most of all in the magnets Fe and FeSn, at 1.7 and 2.6 times the measured."}, "notes": ["BoltzTraP2 interpolated the bands from 263 irreducible k-points. The sums over the Fermi surface are at 300 K, without spin–orbit coupling. The plasma frequency is Drude's, unscreened. All electrons are taken to have one mean free path λ, which isn't calculated. Correlations that make electrons heavier are left out."], "caution": "The crystal's structure or ground state is in some doubt; see the notes after the results.", "values": {"plasma_frequency_eV": 2.7, "rms_fermi_velocity_1e5_m_per_s": 3.76, "resistivity_times_mean_free_path_1e-16_ohm_m2": 27.7, "lowest_plasma_frequency_eV": 1.73, "highest_plasma_frequency_eV": 3.79, "resistivity_times_mean_free_path_along_best_axis_1e-16_ohm_m2": 15.6, "resistivity_times_mean_free_path_along_worst_axis_1e-16_ohm_m2": 53.0}, "structure": {"cell": {"a": 10.438, "b": 4.283, "c": 10.553, "beta": 114.61}, "sites": [["Sc", "4i", -0.0093, 0, 0.3261], ["Sc", "4i", 0.1794, 0, 0.1339], ["Ru", "4i", 0.2842, 0, 0.6793], ["Sn", "4i", 0.3453, 0, 0.4518], ["Sn", "4i", 0.4564, 0, 0.1119]], "relaxed_in": "r²SCAN", "starting_structure": "a guess, made by putting other elements into a structure that a learned potential had relaxed, and scaling its cell"}, "ground_state": {"method": "r²SCAN", "program": "dft", "energy_above_hull_meV_per_atom": 96, "magnetic_order": "none"}, "notes_on_the_results": {"notes": ["The plasma frequency is 3.79 eV along b, 2.12 at 7° from a and 1.73 at 7° from the normal to the ab plane, with a root mean square of 2.70. On their own k-mesh, these sums have 0.42 states per eV and atom at the Fermi level.", "The resistivity times λ is 15.6 × 10⁻¹⁶ Ω m² along b, 39.9 at 17° from a and 53.0 at 17° from the normal to the ab plane, with a harmonic mean of 27.7.", "The remaining notes are on the crystal's structure and ground state.", "The crystal's relaxation moved far from the starting structure."]}, "run_times": {"this_property": ["r²SCAN single point with band energies, 3 runs (10 atoms, 240 k-points): from 12 s (bands at 112 k-points) to 28 s (bands at 263 k-points) on 16 vCPUs, summing to 58 s.", "BoltzTraP2, band interpolation and Boltzmann transport, 2 runs (10 atoms, 7 bands): 3 s (112 irreducible k-points) and 3 s (263 irreducible k-points) on 4 vCPUs (Intel Xeon).", "Together these used 16 vCPU-minutes."]}}